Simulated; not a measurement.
{"material": "Pnma SnSe(100) on P-3m1 Pr₂O₂S(0001)", "family": "junctions of semiconductors and insulators", "design": {"substrate": "Pr2O2S", "film": "SnSe", "fit": 1}, "method": "One abrupt interface between two stoichiometric slabs in vacuum, at 0 K, with the film strained to the substrate. Indices are on the axes of each space group's standard setting. Each crystal was relaxed beforehand in r²SCAN+rVV10 in VASP. The learned potential PET-MAD ranked its faces and endings, and with D3 chose the arrangement, and but for magnetic metals and some other magnets set the film's thinning and inner displacements and each slab's far face, which DFT holds as they are. r²SCAN+rVV10 in our DFT code (PAW, 480 eV, dipole correction) relaxed up to 6 Å on each side of the interface, and the same atoms of each slab alone, for up to three pairs of endings. The values are those of the pair with the highest work of separation less the cost of its two cuts, which is the potential's less what the bare slabs gain in DFT. Band edges are those of the unstrained bulk crystals in HSE06, plus any spin–orbit shift from r²SCAN in VASP, lined up by the atoms' potentials in each slab's middle, and followed to the interface along any field there.", "check_against_measurements": {"summary": "The valence offsets were compared with published measurements on 103 pairs, whatever face was measured, and the conduction offsets on 40, many of them derived from measured gaps. They were 0.91 and 0.93 eV off (root mean square). Half of the valence offsets were within 0.38 eV, but 19 missed by over 1 eV, and the worst by 3.9 eV. Sorted afterwards, those with a face that is said to be made neutral by a partly filled plane, or with a warning of a field, did no better than predicting no change, and those with a gap of over 6 eV were about 1.2 eV off. The work and the dipole are unchecked. About a fifth of the library was added after this comparison: most of its magnets, ordered alloys and semimetals, every crystal of over 24 atoms, and those with Pr, Nd or a noble gas.", "properties": {"valence offset": {"bar": "missed, with a mean error in a change of 0.92 eV, against a bar of 0.35 and 1.76 for predicting no change", "least_change_taken_as_resolved": "0.95 eV"}, "conduction offset": {"bar": "missed, with a mean error in a change of 0.70 eV, against a bar of 0.35 and 1.42 for predicting no change", "least_change_taken_as_resolved": "0.95 eV"}}}, "warnings": ["The 4f electrons of Pr are held in the core, as for a trivalent atom, by pslibrary's PAW files with an added f projector that was set by agreement with VASP.", "In real Pr₂O₂S, 4f levels can lie inside this gap, which may then be narrower by over 1 eV, with a higher valence edge, and neither code has them.", "Nothing tests how far the two crystals would react in time, or whether this interface could be grown. Other faces, endings or oxygen contents can give very different values."], "substrate": {"formula": "Pr2O2S", "space_group": "P-3m1", "lattice_lengths_A": [3.997, 3.997, 6.865], "face": "(0001)", "cells_in_the_ending": 1, "outer_planes_before_relaxing": "O, Pr at 0.6 Å, S at 2.5 Å", "on_the_relaxed_bare_face": "each element's outermost atom lies at a depth of 0.0 Å for O, 0.6 Å for Pr and 2.5 Å for S", "hse06_gap_eV": 3.88, "r2scan_rvv10_gap_without_spin_orbit_coupling_eV": 3.16, "spin_orbit_coupling_included": true, "bare_ionisation_energy_eV": 5.63, "bare_electron_affinity_eV": 1.76}, "film": {"formula": "SnSe", "space_group": "Pnma", "lattice_lengths_A": [11.486, 4.112, 4.608], "face": "(100)", "cells_in_the_ending": 1, "outer_planes_before_relaxing": "Sn, Se at 0.3 Å, Se at 2.7 Å", "on_the_relaxed_bare_face": "each element's outermost atom lies at a depth of 0.0 Å for Sn and 0.3 Å for Se", "note": "The lattice lengths are the unstrained crystal's, and the bare levels the strained film's.", "hse06_gap_eV": 0.98, "r2scan_rvv10_gap_without_spin_orbit_coupling_eV": 0.84, "spin_orbit_coupling_included": true, "bare_ionisation_energy_eV": 4.7, "bare_electron_affinity_eV": 3.72}, "fit": "3 cells of SnSe(100) on 4 of Pr₂O₂S(0001), with [010] along [11-20], in 55.3 Å² and 108 atoms; the film is strained by +0.2% and −2.8% in the plane and +0.7% along its normal", "values": {"valence_offset_eV": 1.52, "conduction_offset_eV": -1.37, "work_of_separation_J_per_m2": 0.48, "shortest_distance_across_A": 2.33, "interface_dipole_eV": 0.59, "alignment": "straddling (type I), with the lower conduction edge in SnSe and the higher valence edge in SnSe"}, "standard_errors": {}, "definitions": {"valence_offset_eV": "The film's valence edge less the substrate's.", "conduction_offset_eV": "The film's conduction edge less the substrate's.", "work_of_separation_J_per_m2": "The energy to part the interface into two relaxed slabs, with the film still strained.", "shortest_distance_across_A": "The shortest distance between an atom of the substrate and one of the film.", "interface_dipole_eV": "How far joining raises the film's levels against the substrate's, from where a common vacuum level puts them."}, "search": ["the learned potential PET-MAD, with D3's dispersion, relaxed 32 placings, and has a work of separation of 0.55 J/m² for this one", "Pr₂O₂S ends, before relaxing and in one cell of its face, in O, Pr at 0.6 Å, S at 2.5 Å", "SnSe ends, before relaxing and in one cell of its face, in Sn, Se at 0.3 Å, Se at 2.7 Å", "the potential has no spin, and was given La in place of Pr"], "other_endings": [], "bonding": "shortest distance across 2.33 Å (Sn–O, the film's atom first); contacts within 1.17 times their covalent radii and 0.7 Å of both atoms' shortest: Sn–O 1.8 per nm² at 2.33 Å, Sn–Pr 7.2 per nm² at 3.46–3.97 Å, Se–Pr 1.8 per nm² at 3.51 Å", "structure": {"cell_A": [[3.997, 0.0, 0.0], [0.0, 13.846, 0.0], [0.0, 0.0, 56.0]], "symbols": "O Pr S Pr O O Pr S Pr O O Pr S Pr O O Pr S Pr O O Pr S Pr O O Pr S Pr O O Pr S Pr O O Pr S Pr O O Pr S Pr O O Pr S Pr O O Pr S Pr O O Pr S Pr O Sn Se Se Sn Sn Se Se Sn Sn Se Se Sn Sn Se Se Sn Sn Se Se Sn Sn Se Se Sn Sn Se Se Sn Sn Se Se Sn Sn Se Se Sn Sn Se Se Sn Sn Se Se Sn Sn Se Se Sn", "substrate_atoms": 60, "positions_from_the_learned_potential_A": [[3.99, 2.3, 6.96], [1.99, 1.15, 7.55], [3.99, 0.0, 9.53], [3.99, 2.31, 11.5], [2.0, 1.15, 12.15], [-0.0, 2.31, 13.92], [2.0, 1.15, 14.55], [0.0, 0.0, 16.47], [-0.0, 2.31, 18.39], [2.0, 1.15, 19.01], [-0.0, 2.31, 20.79], [2.0, 1.15, 21.43], [3.99, 13.81, 23.38], [3.99, 2.34, 25.29], [2.0, 1.18, 25.83], [1.99, 5.77, 6.96], [3.99, 4.61, 7.55], [1.99, 3.46, 9.53], [1.99, 5.77, 11.5], [4.0, 4.62, 12.15], [2.0, 5.77, 13.92], [4.0, 4.62, 14.55], [2.0, 3.46, 16.47], [2.0, 5.77, 18.39], [4.0, 4.62, 19.01], [2.0, 5.77, 20.79], [3.99, 4.62, 21.43], [2.0, 3.46, 23.33], [2.0, 5.72, 25.35], [4.0, 4.6, 25.85], [3.99, 9.23, 6.96], [1.99, 8.07, 7.55], [3.99, 6.92, 9.53], [3.99, 9.23, 11.5], [2.0, 8.08, 12.15], [-0.0, 9.23, 13.92], [2.0, 8.08, 14.55], [-0.0, 6.92, 16.47], [-0.0, 9.23, 18.39], [2.0, 8.08, 19.01], [-0.0, 9.23, 20.79], [2.0, 8.08, 21.45], [3.99, 6.94, 23.37], [4.0, 9.15, 25.48], [2.0, 8.0, 25.85], [1.99, 12.69, 6.96], [3.99, 11.54, 7.55], [1.99, 10.39, 9.53], [1.99, 12.69, 11.5], [-0.0, 11.54, 12.15], [2.0, 12.69, 13.92], [-0.0, 11.54, 14.55], [2.0, 10.38, 16.47], [2.0, 12.69, 18.39], [-0.0, 11.54, 19.01], [2.0, 12.69, 20.79], [4.0, 11.53, 21.45], [2.0, 10.41, 23.47], [1.99, 12.77, 25.37], [4.0, 11.59, 26.14], [2.01, 8.0, 49.04], [0.01, 9.87, 48.71], [2.01, 7.56, 46.32], [0.01, 10.32, 46.01], [2.01, 9.24, 43.27], [0.01, 12.02, 42.91], [2.0, 9.71, 40.53], [0.0, 11.55, 40.17], [2.01, 8.05, 37.48], [0.01, 9.89, 37.13], [2.01, 7.58, 34.74], [0.01, 10.36, 34.39], [1.99, 9.39, 31.44], [0.0, 11.92, 31.5], [2.0, 9.77, 28.65], [3.99, 11.73, 28.49], [2.01, 3.39, 49.04], [0.01, 5.25, 48.71], [2.01, 2.95, 46.32], [0.01, 5.7, 46.01], [2.01, 4.63, 43.27], [0.01, 7.41, 42.91], [2.0, 5.1, 40.53], [0.0, 6.93, 40.17], [2.01, 3.43, 37.48], [0.01, 5.27, 37.13], [2.01, 2.96, 34.74], [0.01, 5.74, 34.39], [1.99, 4.76, 31.57], [3.99, 7.46, 31.19], [1.99, 5.12, 28.79], [3.99, 7.01, 28.54], [2.01, 12.62, 49.04], [0.01, 0.64, 48.71], [2.01, 12.18, 46.32], [0.01, 1.09, 46.01], [2.01, 0.01, 43.27], [0.01, 2.79, 42.91], [2.0, 0.48, 40.53], [0.0, 2.32, 40.17], [2.01, 12.66, 37.48], [0.01, 0.65, 37.13], [2.01, 12.19, 34.74], [0.01, 1.13, 34.39], [2.0, 13.74, 31.81], [0.0, 2.86, 31.32], [2.0, 0.41, 29.04], [0.01, 2.26, 28.74]], "relaxed_positions_A": [[3.99, 2.3, 6.96], [1.99, 1.15, 7.55], [3.99, 0.0, 9.53], [3.99, 2.31, 11.5], [2.0, 1.15, 12.15], [0.0, 2.31, 13.92], [2.0, 1.15, 14.55], [0.0, 0.0, 16.47], [0.0, 2.31, 18.39], [2.0, 1.15, 19.01], [0.0, 2.31, 20.79], [2.0, 1.16, 21.4], [4.0, 13.81, 23.34], [4.0, 2.35, 25.21], [2.0, 1.18, 25.76], [1.99, 5.77, 6.96], [3.99, 4.61, 7.55], [1.99, 3.46, 9.53], [1.99, 5.77, 11.5], [4.0, 4.62, 12.15], [2.0, 5.77, 13.92], [4.0, 4.62, 14.55], [2.0, 3.46, 16.47], [2.0, 5.77, 18.39], [4.0, 4.62, 19.01], [2.0, 5.77, 20.79], [4.0, 4.63, 21.41], [2.0, 3.46, 23.29], [2.0, 5.73, 25.26], [4.0, 4.61, 25.77], [3.99, 9.23, 6.96], [1.99, 8.07, 7.55], [3.99, 6.92, 9.53], [3.99, 9.23, 11.5], [2.0, 8.08, 12.15], [0.0, 9.23, 13.92], [2.0, 8.08, 14.55], [0.0, 6.92, 16.47], [0.0, 9.23, 18.39], [2.0, 8.08, 19.01], [0.0, 9.23, 20.79], [2.0, 8.07, 21.43], [4.0, 6.94, 23.33], [4.0, 9.16, 25.36], [2.0, 8.01, 25.76], [1.99, 12.69, 6.96], [3.99, 11.54, 7.55], [1.99, 10.39, 9.53], [1.99, 12.69, 11.5], [0.0, 11.54, 12.15], [2.0, 12.69, 13.92], [0.0, 11.54, 14.55], [2.0, 10.38, 16.47], [2.0, 12.69, 18.39], [0.0, 11.54, 19.01], [2.0, 12.69, 20.79], [4.0, 11.53, 21.42], [2.0, 10.41, 23.41], [2.0, 12.77, 25.26], [4.0, 11.59, 26.07], [2.0, 8.04, 48.96], [-0.0, 9.9, 48.63], [2.0, 7.6, 46.24], [-0.0, 10.36, 45.93], [2.0, 9.28, 43.19], [-0.0, 12.06, 42.83], [1.99, 9.75, 40.45], [-0.01, 11.58, 40.09], [1.99, 8.09, 37.4], [-0.0, 9.92, 37.05], [2.0, 7.62, 34.66], [0.0, 10.4, 34.31], [2.0, 9.41, 31.35], [-0.0, 11.91, 31.45], [2.0, 9.78, 28.56], [4.0, 11.72, 28.39], [2.0, 3.42, 48.96], [-0.0, 5.29, 48.63], [2.0, 2.99, 46.24], [-0.0, 5.74, 45.93], [2.0, 4.66, 43.19], [-0.0, 7.44, 42.83], [1.99, 5.13, 40.45], [-0.01, 6.97, 40.09], [1.99, 3.47, 37.4], [-0.0, 5.31, 37.05], [2.0, 3.0, 34.66], [0.0, 5.78, 34.31], [2.0, 4.77, 31.5], [4.0, 7.48, 31.1], [2.0, 5.1, 28.72], [4.0, 6.98, 28.46], [2.0, 12.65, 48.96], [-0.0, 0.67, 48.63], [2.0, 12.22, 46.24], [-0.0, 1.13, 45.93], [2.0, 0.05, 43.19], [-0.0, 2.83, 42.83], [1.99, 0.52, 40.45], [-0.01, 2.35, 40.09], [1.99, 12.7, 37.4], [-0.0, 0.69, 37.05], [2.0, 12.23, 34.66], [0.0, 1.17, 34.31], [2.0, 13.73, 31.76], [0.0, 2.88, 31.26], [2.0, 0.41, 29.01], [0.0, 2.24, 28.67]], "largest_force_eV_per_A": 0.036}, "run_times": ["structure search with the learned potential PET-MAD and D3 (108 atoms): 155 s on 16 vCPUs (AMD EPYC).", "r²SCAN+rVV10 potentials and edges of a bulk crystal in our DFT code, 2 runs (5 to 8 atoms): 5 to 18 s each on 16 vCPUs (AMD EPYC).", "HSE06 band edges of a bulk crystal in our DFT code (5 atoms): 16 s on 16 vCPUs (AMD EPYC).", "HSE06 band edges of a bulk crystal in our DFT code (8 atoms): 15 s on 16 vCPUs (AMD EPYC).", "r²SCAN+rVV10 relaxation of a slab in our DFT code, 3 runs (48 to 108 atoms): 47 to 454 s each on 16 vCPUs (AMD EPYC, Intel Xeon).", "r²SCAN+rVV10 single point of a slab in our DFT code, 3 runs (48 to 108 atoms): 47 to 194 s each on 16 vCPUs (Intel Xeon)."]}